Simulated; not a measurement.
{"series": "Mg at the Σ5 (310)[001] symmetric tilt boundary of bcc metals", "what_changes": "the host", "about": "These values are gathered from the members' own records, and the series may have further members that aren't given here. A pair of members is compared in the methods that have both. The methods disagree on it if two put it in opposite orders, each by more than any stated margin, and it's otherwise too close to tell if one is within that margin. Signs are counted likewise. A percentage is null where the mean size is within the margin. Agreement between methods doesn't show that they're right.", "quantities": [{"quantity": "segregation energy, in eV: the guest's lowest form at the boundary less its lowest in the bulk, so negative where it's bound", "methods_and_checks": ["r²SCAN relaxations, from a learned potential's search, with the other methods as single points on those structures, scaled to their own lattices. They're at 0 K, with one guest in a small periodic cell. In our tests on 14 cases in metals, twice the area moved the lowest segregation energy by 0.04 eV on average (6% of the mean size, and at most 0.20 eV), and the change in the work of separation by 0.05 eV on average (5% of the mean size, and at most 0.39 eV). Harder searches on other potentials found a form over 0.05 eV lower, in the bulk or at the boundary, in none of 40 random cases, and on the faces in 1 of 40. This sort missed its lab check, of segregation energies in metals. Differences between guests' enthalpies in one metal were off by 0.43 eV, or 139% of their measured size. The median of three of our higher-energy boundaries stood for a polycrystal. Ours is the lowest site's energy at 0 K, while a measurement is made hot, and averages over many sites."], "members": [{"member": "Mo", "r²SCAN": -0.23, "PBEsol": -0.19, "RPBE": -0.22}, {"member": "W", "r²SCAN": -0.29, "PBEsol": -0.23, "RPBE": -0.23}], "agreement": {"margin": 0.05, "all methods": {"on_each_member's_sign": {"agree": 2, "disagree": 0}, "on_each_pair's_order": {"agree": 0, "disagree": 0, "too_close_to_tell": 1}}, "PBEsol against r²SCAN": {"on_each_member's_sign": {"agree": 2, "disagree": 0}, "on_each_pair's_order": {"agree": 0, "disagree": 0, "too_close_to_tell": 1}, "mean_difference": 0.05, "mean_absolute_difference_as_percent_of_the_mean_size": 19.2, "mean_absolute_difference_in_changes_between_members_as_percent_of_their_mean_size": 33.3}, "RPBE against r²SCAN": {"on_each_member's_sign": {"agree": 2, "disagree": 0}, "on_each_pair's_order": {"agree": 0, "disagree": 0, "too_close_to_tell": 1}, "mean_difference": 0.035, "mean_absolute_difference_as_percent_of_the_mean_size": 13.5, "mean_absolute_difference_in_changes_between_members_as_percent_of_their_mean_size": 83.3}}}, {"quantity": "change in the ideal work of separation, in eV for each guest, when the boundary is parted into two free faces, with the guest in its lowest form on or just under either face", "methods_and_checks": ["r²SCAN relaxations, from a learned potential's search, with the other methods as single points on those structures, scaled to their own lattices. They're at 0 K, with one guest in a small periodic cell. In our tests on 14 cases in metals, twice the area moved the lowest segregation energy by 0.04 eV on average (6% of the mean size, and at most 0.20 eV), and the change in the work of separation by 0.05 eV on average (5% of the mean size, and at most 0.39 eV). Harder searches on other potentials found a form over 0.05 eV lower, in the bulk or at the boundary, in none of 40 random cases, and on the faces in 1 of 40. This sort passed its lab check, of the sign of a guest's effect on cohesion in metals. Most of those measurements are loose, and the size of the change is unchecked."], "members": [{"member": "Mo", "r²SCAN": -1.91, "PBEsol": -2.0, "RPBE": -1.75}, {"member": "W", "r²SCAN": -2.57, "PBEsol": -2.59, "RPBE": -2.39}], "agreement": {"margin": 0.05, "all methods": {"on_each_member's_sign": {"agree": 2, "disagree": 0}, "on_each_pair's_order": {"agree": 1, "disagree": 0}}, "PBEsol against r²SCAN": {"on_each_member's_sign": {"agree": 2, "disagree": 0}, "on_each_pair's_order": {"agree": 1, "disagree": 0}, "mean_difference": -0.055, "mean_absolute_difference_as_percent_of_the_mean_size": 2.5, "mean_absolute_difference_in_changes_between_members_as_percent_of_their_mean_size": 10.6}, "RPBE against r²SCAN": {"on_each_member's_sign": {"agree": 2, "disagree": 0}, "on_each_pair's_order": {"agree": 1, "disagree": 0}, "mean_difference": 0.17, "mean_absolute_difference_as_percent_of_the_mean_size": 7.6, "mean_absolute_difference_in_changes_between_members_as_percent_of_their_mean_size": 3.0}}}]}